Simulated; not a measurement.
{"material": "P4₂/mnm FeF₂(101) on Pnma SnS(100)", "family": "junctions of semiconductors and insulators", "design": {"substrate": "SnS", "film": "FeF2", "fit": 1}, "method": "One abrupt interface between two stoichiometric slabs in vacuum, at 0 K, with the film strained to the substrate. Indices are on the axes of each space group's standard setting. Each crystal was relaxed beforehand in r²SCAN+rVV10 in VASP. The learned potential PET-MAD ranked its faces and endings, and with D3 chose the arrangement, and but for magnetic metals and some other magnets set the film's thinning and inner displacements and each slab's far face, which DFT holds as they are. r²SCAN+rVV10 in our DFT code (PAW, 480 eV, dipole correction) relaxed up to 6 Å on each side of the interface, and the same atoms of each slab alone, for up to three pairs of endings. The values are those of the pair with the highest work of separation less the cost of its two cuts, which is the potential's less what the bare slabs gain in DFT. Band edges are those of the unstrained bulk crystals in HSE06, plus any spin–orbit shift from r²SCAN in VASP, lined up by the atoms' potentials in each slab's middle, and followed to the interface along any field there.", "check_against_measurements": {"summary": "The valence offsets were compared with published measurements on 103 pairs, whatever face was measured, and the conduction offsets on 40, many of them derived from measured gaps. They were 0.91 and 0.93 eV off (root mean square). Half of the valence offsets were within 0.38 eV, but 19 missed by over 1 eV, and the worst by 3.9 eV. Sorted afterwards, those with a face that is said to be made neutral by a partly filled plane, or with a warning of a field, did no better than predicting no change, and those with a gap of over 6 eV were about 1.2 eV off. The work and the dipole are unchecked. About a fifth of the library was added after this comparison: most of its magnets, ordered alloys and semimetals, every crystal of over 24 atoms, and those with Pr, Nd or a noble gas.", "properties": {"valence offset": {"bar": "missed, with a mean error in a change of 0.92 eV, against a bar of 0.35 and 1.76 for predicting no change", "least_change_taken_as_resolved": "0.95 eV"}, "conduction offset": {"bar": "missed, with a mean error in a change of 0.70 eV, against a bar of 0.35 and 1.42 for predicting no change", "least_change_taken_as_resolved": "0.95 eV"}}}, "warnings": ["HSE06 can miss a magnet's gap by over 1 eV. It makes those of iron(III)'s and chromium(III)'s oxides too wide, and those of manganese(II)'s compounds too narrow.", "Nothing tests how far the two crystals would react in time, or whether this interface could be grown. Other faces, endings or oxygen contents can give very different values."], "caution": "Some of these results are doubtful; see the notes after them.", "substrate": {"formula": "SnS", "space_group": "Pnma", "lattice_lengths_A": [11.164, 3.962, 4.426], "face": "(100)", "cells_in_the_ending": 1, "outer_planes_before_relaxing": "Sn, S at 0.3 Å, S at 2.6 Å, Sn at 2.9 Å", "on_the_relaxed_bare_face": "each element's outermost atom lies at a depth of 0.0 Å for Sn and 0.4 Å for S", "hse06_gap_eV": 1.23, "r2scan_rvv10_gap_without_spin_orbit_coupling_eV": 1.05, "spin_orbit_coupling_included": true, "bare_ionisation_energy_eV": 4.74, "bare_electron_affinity_eV": 3.51}, "film": {"formula": "FeF2", "space_group": "P4_2/mnm", "lattice_lengths_A": [4.618, 4.618, 3.331], "face": "(101)", "cells_in_the_ending": 1, "outer_planes_before_relaxing": "F₂, Fe₂ at 0.8 Å, F₂ at 1.6 Å, F₂ at 2.7 Å", "on_the_relaxed_bare_face": "each element's outermost atom lies at a depth of 0.0 Å for F and 0.8 Å for Fe", "space_group_note": "The group is that without the spins. The cell was relaxed in a magnetic order of lower symmetry.", "note": "The lattice lengths are the unstrained crystal's, and the bare levels the strained film's.", "hse06_gap_eV": 3.71, "r2scan_rvv10_gap_without_spin_orbit_coupling_eV": 1.29, "spin_orbit_coupling_included": false, "bare_ionisation_energy_eV": 5.94, "bare_electron_affinity_eV": 2.23}, "fit": "2 cells of FeF₂(101) on 3 of SnS(100), with [010] along [001], in 52.6 Å² and 156 atoms; the film is strained by +4.4% and −4.2% in the plane and +0.2% along its normal", "values": {"valence_offset_eV": -1.16, "conduction_offset_eV": 1.32, "work_of_separation_J_per_m2": 0.35, "shortest_distance_across_A": 2.78, "interface_dipole_eV": 0.05, "alignment": "straddling (type I), with the lower conduction edge in SnS and the higher valence edge in SnS"}, "standard_errors": {}, "definitions": {"valence_offset_eV": "The film's valence edge less the substrate's.", "conduction_offset_eV": "The film's conduction edge less the substrate's.", "work_of_separation_J_per_m2": "The energy to part the interface into two relaxed slabs, with the film still strained.", "shortest_distance_across_A": "The shortest distance between an atom of the substrate and one of the film.", "interface_dipole_eV": "How far joining raises the film's levels against the substrate's, from where a common vacuum level puts them."}, "search": ["the learned potential PET-MAD, with D3's dispersion, relaxed 32 placings, and has a work of separation of 0.44 J/m² for this one", "SnS ends, before relaxing and in one cell of its face, in Sn, S at 0.3 Å, S at 2.6 Å, Sn at 2.9 Å", "FeF₂ ends, before relaxing and in one cell of its face, in F₂, Fe₂ at 0.8 Å, F₂ at 1.6 Å, F₂ at 2.7 Å", "the potential has no spin, and was given Zn in place of Fe"], "other_endings": [], "bonding": "shortest distance across 2.78 Å (F–Sn, the film's atom first); contacts within 1.17 times their covalent radii and 0.7 Å of both atoms' shortest: none", "magnetism": ["bulk FeF₂ is antiferromagnetic, with 3.7 µB on Fe, which came lowest from 7 collinear starts in VASP's r²SCAN before it was relaxed; longer and non-collinear orders weren't tried, and the real crystal's may differ", "in our DFT code's spheres, which differ from VASP's, its magnetic atoms nearest the interface have 3.3 µB on Fe, against 3.3 µB on Fe at the bare face; inside the slab they have 3.4 µB on Fe", "FeF₂'s cells are counted as magnetic ones, and its slab's moments needn't cancel", "with spins started as in the bulk, the joined cell has 0.0 µB, and its parts 0.0"], "moments_of_the_structures_atoms_bohr_magnetons": [0.0, -0.0, 0.0, -0.0, 0.0, -0.0, -0.0, -0.0, -0.0, -0.0, 0.0, -0.0, 0.0, -0.0, 0.0, -0.0, -0.0, 0.0, -0.0, 0.0, 0.0, 0.0, 0.0, -0.0, -0.0, 0.0, -0.0, 0.0, 0.0, 0.0, 0.0, 0.0, 0.0, -0.0, -0.0, -0.0, 0.0, -0.0, 0.0, -0.0, -0.0, -0.0, -0.0, 0.0, 0.0, -0.01, -0.01, -0.01, 0.01, -0.01, 3.32, -3.32, -0.01, 0.01, -0.03, 0.03, 3.39, -3.4, -0.02, 0.02, -0.01, 0.01, 3.39, -3.38, -0.0, 0.0, -0.0, 0.0, 3.39, -3.38, -0.0, 0.0, -0.0, 0.0, 3.39, -3.38, -0.0, 0.0, -0.0, 0.0, 3.39, -3.38, -0.0, 0.0, -0.0, 0.0, 3.39, -3.38, -0.0, 0.0, -0.01, 0.0, 3.38, -3.39, -0.01, 0.01, -0.0, 0.0, 3.31, -3.32, 0.03, -0.02, 0.01, -0.01, 3.32, -3.32, -0.01, 0.01, -0.03, 0.03, 3.39, -3.4, -0.02, 0.02, -0.01, 0.01, 3.39, -3.38, -0.0, 0.0, -0.0, 0.0, 3.39, -3.38, -0.0, 0.0, -0.0, 0.0, 3.39, -3.38, -0.0, 0.0, -0.0, 0.0, 3.39, -3.38, -0.0, 0.0, -0.0, 0.0, 3.39, -3.38, -0.01, 0.0, -0.0, 0.0, 3.38, -3.38, -0.01, 0.01, -0.0, -0.0, 3.31, -3.3, 0.03, -0.03], "structure": {"cell_A": [[0.0, 4.426, 0.0], [-11.887, 0.0, 0.0], [0.0, 0.0, 60.48]], "symbols": "Sn S S Sn Sn S S Sn Sn S S Sn Sn S S Sn Sn S S Sn Sn S S Sn Sn S S Sn Sn S S Sn Sn S S Sn Sn S S Sn Sn S S Sn Sn S S Sn F F Fe Fe F F F F Fe Fe F F F F Fe Fe F F F F Fe Fe F F F F Fe Fe F F F F Fe Fe F F F F Fe Fe F F F F Fe Fe F F F F Fe Fe F F F F Fe Fe F F F F Fe Fe F F F F Fe Fe F F F F Fe Fe F F F F Fe Fe F F F F Fe Fe F F F F Fe Fe F F F F Fe Fe F F F F Fe Fe F F", "substrate_atoms": 48, "positions_from_the_learned_potential_A": [[-4.96, 3.97, 7.69], [-6.94, 2.23, 8.05], [-4.96, 0.01, 10.25], [-6.94, 1.74, 10.6], [-4.95, 2.77, 13.3], [-6.93, 0.07, 13.64], [-4.95, 2.28, 15.89], [-6.93, 0.56, 16.23], [-4.95, 3.87, 18.88], [-6.93, 2.14, 19.23], [-4.95, 4.36, 21.47], [-6.93, 1.66, 21.82], [-4.94, 2.72, 24.48], [-6.93, 0.02, 24.76], [-4.96, 2.25, 27.0], [-6.91, 0.49, 27.38], [-1.0, 3.97, 7.69], [-2.98, 2.23, 8.05], [-1.0, 0.01, 10.25], [-2.98, 1.74, 10.6], [-0.99, 2.77, 13.3], [-2.97, 0.07, 13.64], [-0.99, 2.28, 15.89], [-2.97, 0.56, 16.23], [-0.99, 3.87, 18.88], [-2.97, 2.14, 19.23], [-0.99, 4.36, 21.47], [-2.97, 1.66, 21.82], [-0.99, 2.73, 24.5], [-2.96, 0.02, 24.81], [-0.99, 2.26, 27.03], [-2.98, 0.53, 27.42], [-8.92, 3.97, 7.69], [-10.9, 2.23, 8.05], [-8.92, 0.01, 10.25], [-10.91, 1.74, 10.6], [-8.91, 2.77, 13.3], [-10.9, 0.07, 13.64], [-8.91, 2.28, 15.89], [-10.9, 0.56, 16.23], [-8.91, 3.87, 18.88], [-10.9, 2.14, 19.23], [-8.91, 4.36, 21.47], [-10.9, 1.66, 21.82], [-8.91, 2.73, 24.5], [-10.89, 0.03, 24.84], [-8.9, 2.24, 27.05], [-10.9, 0.55, 27.43], [-0.19, 3.87, 52.79], [-3.16, 3.55, 52.79], [-10.71, 2.79, 51.98], [-1.79, 0.21, 51.98], [-9.56, 1.32, 51.27], [-0.64, 1.68, 51.27], [-2.05, 3.91, 50.14], [-10.96, 3.52, 50.15], [-0.74, 2.55, 49.43], [-9.66, 0.44, 49.43], [-11.32, 1.29, 48.62], [-2.42, 1.72, 48.61], [-9.7, 3.96, 47.59], [-0.75, 3.47, 47.62], [-2.56, 2.6, 46.8], [-11.47, 0.39, 46.8], [-1.36, 1.25, 46.01], [-10.31, 1.74, 45.98], [-11.73, 3.96, 44.89], [-2.79, 3.47, 44.91], [-10.54, 2.6, 44.09], [-1.62, 0.39, 44.09], [-9.34, 1.25, 43.3], [-0.45, 1.74, 43.27], [-1.88, 3.96, 42.18], [-10.76, 3.47, 42.21], [-0.68, 2.6, 41.38], [-9.6, 0.39, 41.38], [-11.37, 1.25, 40.59], [-2.49, 1.74, 40.57], [-9.86, 3.96, 39.47], [-0.91, 3.47, 39.5], [-2.72, 2.6, 38.68], [-11.63, 0.39, 38.68], [-1.52, 1.25, 37.88], [-10.46, 1.74, 37.86], [-0.0, 3.96, 36.76], [-8.89, 3.47, 36.79], [-10.69, 2.6, 35.97], [-1.78, 0.39, 35.97], [-9.49, 1.25, 35.18], [-0.61, 1.74, 35.15], [-1.93, 3.93, 34.11], [-10.82, 3.46, 34.11], [-0.64, 2.63, 33.36], [-9.55, 0.37, 33.37], [-11.22, 1.29, 32.6], [-2.3, 1.67, 32.6], [-9.65, 3.94, 31.44], [-0.73, 3.46, 31.45], [-2.51, 2.44, 30.81], [-11.46, 0.52, 30.8], [-1.2, 1.26, 29.96], [-10.12, 1.7, 29.96], [-6.13, 3.87, 52.79], [-9.11, 3.55, 52.79], [-4.76, 2.79, 51.98], [-7.73, 0.21, 51.98], [-3.61, 1.32, 51.27], [-6.59, 1.68, 51.27], [-7.99, 3.91, 50.14], [-5.01, 3.52, 50.15], [-6.69, 2.55, 49.43], [-3.72, 0.44, 49.43], [-5.38, 1.29, 48.62], [-8.36, 1.72, 48.61], [-3.76, 3.96, 47.59], [-6.7, 3.47, 47.62], [-8.5, 2.6, 46.8], [-5.53, 0.39, 46.8], [-7.3, 1.25, 46.01], [-4.36, 1.74, 45.98], [-5.79, 3.96, 44.89], [-8.73, 3.47, 44.91], [-4.59, 2.6, 44.09], [-7.56, 0.39, 44.09], [-3.39, 1.25, 43.3], [-6.4, 1.74, 43.27], [-7.82, 3.96, 42.18], [-4.82, 3.47, 42.21], [-6.63, 2.6, 41.38], [-3.65, 0.39, 41.38], [-5.43, 1.25, 40.59], [-8.43, 1.74, 40.57], [-3.91, 3.96, 39.47], [-6.85, 3.47, 39.5], [-8.66, 2.6, 38.68], [-5.69, 0.39, 38.68], [-7.46, 1.25, 37.88], [-4.52, 1.74, 37.86], [-5.95, 3.96, 36.76], [-2.94, 3.47, 36.79], [-4.75, 2.6, 35.97], [-7.72, 0.39, 35.97], [-3.55, 1.25, 35.18], [-6.55, 1.74, 35.15], [-7.88, 3.94, 34.11], [-4.9, 3.48, 34.12], [-6.59, 2.65, 33.36], [-3.61, 0.35, 33.37], [-5.26, 1.33, 32.6], [-8.25, 1.7, 32.57], [-3.72, 3.89, 31.47], [-6.69, 3.55, 31.45], [-8.49, 2.47, 30.78], [-5.49, 0.55, 30.81], [-7.08, 1.4, 29.94], [-4.1, 1.62, 29.94]], "relaxed_positions_A": [[-4.96, 3.97, 7.69], [-6.94, 2.23, 8.05], [-4.96, 0.01, 10.25], [-6.94, 1.74, 10.6], [-4.95, 2.77, 13.3], [-6.93, 0.07, 13.64], [-4.95, 2.28, 15.89], [-6.93, 0.56, 16.23], [-4.95, 3.87, 18.88], [-6.93, 2.14, 19.23], [-4.95, 4.36, 21.47], [-6.93, 1.66, 21.82], [-4.95, 2.71, 24.43], [-6.95, -0.0, 24.8], [-4.95, 2.19, 26.97], [-6.89, 0.43, 27.37], [-1.0, 3.97, 7.69], [-2.98, 2.23, 8.05], [-1.0, 0.01, 10.25], [-2.98, 1.74, 10.6], [-0.99, 2.77, 13.3], [-2.97, 0.07, 13.64], [-0.99, 2.28, 15.89], [-2.97, 0.56, 16.23], [-0.99, 3.87, 18.88], [-2.97, 2.14, 19.23], [-0.99, 4.36, 21.47], [-2.97, 1.66, 21.82], [-0.99, 2.7, 24.48], [-2.96, 0.0, 24.82], [-1.01, 2.2, 27.03], [-2.99, 0.46, 27.4], [-8.92, 3.97, 7.69], [-10.9, 2.23, 8.05], [-8.92, 0.01, 10.25], [-10.91, 1.74, 10.6], [-8.91, 2.77, 13.3], [-10.9, 0.07, 13.64], [-8.91, 2.28, 15.89], [-10.9, 0.56, 16.23], [-8.91, 3.87, 18.88], [-10.9, 2.14, 19.23], [-8.91, 4.36, 21.47], [-10.9, 1.66, 21.82], [-8.92, 2.68, 24.52], [-10.89, -0.01, 24.92], [-8.9, 2.16, 27.1], [-10.93, 0.5, 27.46], [-0.01, 3.88, 52.91], [-2.98, 3.57, 52.9], [-10.53, 2.8, 52.09], [-1.61, 0.22, 52.09], [-9.38, 1.33, 51.38], [-0.46, 1.7, 51.38], [-1.87, 3.93, 50.25], [-10.78, 3.53, 50.26], [-0.56, 2.57, 49.54], [-9.48, 0.46, 49.54], [-11.14, 1.31, 48.73], [-2.24, 1.74, 48.72], [-9.52, 3.98, 47.7], [-0.57, 3.49, 47.73], [-2.38, 2.62, 46.91], [-11.29, 0.41, 46.91], [-1.18, 1.26, 46.12], [-10.13, 1.76, 46.09], [-11.55, 3.98, 45.0], [-2.61, 3.49, 45.02], [-10.36, 2.62, 44.2], [-1.44, 0.41, 44.2], [-9.16, 1.26, 43.41], [-0.27, 1.76, 43.38], [-1.7, 3.98, 42.29], [-10.58, 3.49, 42.32], [-0.5, 2.62, 41.5], [-9.42, 0.41, 41.5], [-11.19, 1.26, 40.7], [-2.31, 1.76, 40.68], [-9.68, 3.98, 39.58], [-0.73, 3.49, 39.61], [-2.54, 2.62, 38.79], [-11.45, 0.41, 38.79], [-1.34, 1.26, 38.0], [-10.29, 1.76, 37.97], [0.18, 3.98, 36.88], [-8.71, 3.49, 36.9], [-10.51, 2.62, 36.08], [-1.6, 0.41, 36.08], [-9.31, 1.26, 35.29], [-0.43, 1.76, 35.26], [-1.8, 3.94, 34.18], [-10.7, 3.49, 34.18], [-0.57, 2.64, 33.36], [-9.5, 0.4, 33.37], [-11.27, 1.26, 32.59], [-2.33, 1.74, 32.61], [-9.66, 3.99, 31.43], [-0.74, 3.49, 31.43], [-2.56, 2.53, 30.71], [-11.48, 0.48, 30.65], [-1.34, 1.26, 29.97], [-10.26, 1.82, 29.99], [-5.95, 3.88, 52.91], [-8.93, 3.57, 52.9], [-4.58, 2.8, 52.09], [-7.55, 0.22, 52.09], [-3.43, 1.33, 51.38], [-6.41, 1.7, 51.38], [-7.81, 3.93, 50.25], [-4.84, 3.53, 50.26], [-6.51, 2.57, 49.54], [-3.54, 0.46, 49.54], [-5.2, 1.31, 48.73], [-8.18, 1.74, 48.72], [-3.58, 3.98, 47.7], [-6.52, 3.49, 47.73], [-8.32, 2.62, 46.91], [-5.35, 0.41, 46.91], [-7.12, 1.26, 46.12], [-4.18, 1.76, 46.09], [-5.61, 3.98, 45.0], [-8.55, 3.49, 45.02], [-4.41, 2.62, 44.2], [-7.38, 0.41, 44.2], [-3.21, 1.26, 43.41], [-6.22, 1.76, 43.38], [-7.64, 3.98, 42.29], [-4.64, 3.49, 42.32], [-6.45, 2.62, 41.5], [-3.47, 0.41, 41.5], [-5.25, 1.26, 40.7], [-8.25, 1.76, 40.68], [-3.73, 3.98, 39.58], [-6.67, 3.49, 39.61], [-8.48, 2.62, 38.79], [-5.51, 0.41, 38.79], [-7.28, 1.26, 38.0], [-4.34, 1.76, 37.97], [-5.77, 3.98, 36.88], [-2.76, 3.49, 36.9], [-4.57, 2.62, 36.08], [-7.54, 0.41, 36.08], [-3.37, 1.26, 35.29], [-6.38, 1.76, 35.26], [-7.75, 3.96, 34.18], [-4.78, 3.5, 34.19], [-6.53, 2.65, 33.37], [-3.54, 0.38, 33.38], [-5.29, 1.31, 32.61], [-8.28, 1.76, 32.59], [-3.74, 3.92, 31.46], [-6.72, 3.57, 31.46], [-8.53, 2.57, 30.68], [-5.53, 0.51, 30.71], [-7.19, 1.42, 29.95], [-4.24, 1.7, 29.94]], "largest_force_eV_per_A": 0.078}, "notes_on_the_results": {"warnings": ["FeF₂'s d shells can be filled in several ways of nearly equal energy, and no lower one was sought, in the bulk or in a slab. Its gap and the work are less sure for that."]}, "run_times": ["structure search with the learned potential PET-MAD and D3 (156 atoms): 275 s on 16 vCPUs (Intel Xeon).", "r²SCAN+rVV10 potentials and edges of a bulk crystal in our DFT code, 2 runs (6 to 8 atoms): 6 to 8 s each on 16 vCPUs (AMD EPYC, Intel Xeon).", "HSE06 band edges of a bulk crystal in our DFT code, 2 runs (6 to 8 atoms): 11 to 20 s each on 16 vCPUs (AMD EPYC, Intel Xeon).", "r²SCAN+rVV10 relaxation of a slab in our DFT code, 3 runs (48 to 156 atoms): 57 to 3,103 s each on 16 vCPUs (Intel Xeon).", "r²SCAN+rVV10 single point of a slab in our DFT code (156 atoms): 443 s on 60 vCPUs (Intel Xeon).", "r²SCAN+rVV10 single point of a slab in our DFT code, 2 runs (48 to 108 atoms): 51 to 297 s each on 16 vCPUs (Intel Xeon)."]}